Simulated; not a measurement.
{"series": "Wet etching by water, helped by H₃PO₄, with 3 further water molecules: Si(OH)₃ bound to a glass's dopant through O", "what_changes": "the group that leaves", "about": "These values are gathered from the members' own records, and the series may have further members that aren't given here. A pair of members is compared in the methods that have both. The methods disagree on it if two put it in opposite orders, each by more than any stated margin, and it's otherwise too close to tell if one is within that margin. Signs are counted likewise. A percentage is null where the mean size is within the margin. Agreement between methods doesn't show that they're right.", "quantities": [{"quantity": "the free-energy barrier at 25 °C, in kJ/mol, as the largest rise from the separate reactants, their complex or an intermediate", "methods_and_checks": ["Each cluster is a free molecule, whose name gives the bond that breaks after a dash, or as atoms 1 and 2 of its SMILES, and one step's rate isn't a film's etch rate. The functionals' values are def2-TZVPD single points by PySCF 2.15.1, in SMD water unless another continuum is named, on B3LYP-D4's structures, which a learned potential proposed, and with B3LYP-D4's vibrations. Any CCSD(T) is Psi4 1.11's DLPNO, with MP2's correction to the basis limit and ωB97M-V's solvation. The separate reactants are the cluster alone, and the etchant with its waters, each at 1 mol/L but for water, which is pure. Every method's barrier is along the path whose top is the lowest found by ωB97M-V, though it may start from a minimum beside that path, and every method's highest free energy is on that same path, which needn't be the lowest by the other methods. These calculations missed their check against measurements. ωB97M-V's barriers are 13 kJ/mol (17%) off on average for molecules in water, and order 49 of 53 clearly different pairs rightly, but its differences are about as far off as the measured ones are large. Against films' etch rates it's 27 kJ/mol (30%) off for Si, Ge and their compounds, and 44 (54%) too low for metals' oxides. It orders only 24 of 35 clear pairs of films rightly, and wrongly makes nitride faster than silica in dilute HF, and Ge slower than Si in H₂O₂.", "Water's own path also runs in such a bath, so a barrier above water's doesn't mean that this etchant slows the step."], "members": [{"member": "Si(OH)₃–OSi(OH)₃", "note": "Associative. Its record lists a doubt.", "ωB97M-V": 90.8, "PBE0-D3(BJ)": 99.6, "r²SCAN-D4": 90.3, "LC-ωPBE-D3(BJ)": 90.0, "ωB97M-V in C-PCM": 92.7}, {"member": "Si(OH)₃–OB(OH)₂", "note": "Associative.", "ωB97M-V": 71.7, "PBE0-D3(BJ)": 67.8, "r²SCAN-D4": 62.3, "LC-ωPBE-D3(BJ)": 70.7, "ωB97M-V in C-PCM": 72.6}, {"member": "Si(OH)₃–OB(OH)₃⁻", "note": "Associative.", "ωB97M-V": 74.7, "PBE0-D3(BJ)": 78.3, "r²SCAN-D4": 72.5, "LC-ωPBE-D3(BJ)": 72.1, "ωB97M-V in C-PCM": 87.5}, {"member": "Si(OH)₃–OPO(OH)₂", "note": "Associative.", "ωB97M-V": 47.4, "PBE0-D3(BJ)": 57.1, "r²SCAN-D4": 54.8, "LC-ωPBE-D3(BJ)": 51.9, "ωB97M-V in C-PCM": 58.7}, {"member": "Si(OH)₃–OAs(OH)₂", "note": "Associative.", "ωB97M-V": 73.6, "PBE0-D3(BJ)": 68.4, "r²SCAN-D4": 62.3, "LC-ωPBE-D3(BJ)": 71.5, "ωB97M-V in C-PCM": 82.2}, {"member": "Si(OH)₃–OGe(OH)₃", "note": "Associative.", "ωB97M-V": 74.9, "PBE0-D3(BJ)": 75.5, "r²SCAN-D4": 67.0, "LC-ωPBE-D3(BJ)": 76.3, "ωB97M-V in C-PCM": 85.0}, {"member": "Si(OH)₃–OSO₂OH", "note": "Associative.", "ωB97M-V": 39.1, "PBE0-D3(BJ)": 46.1, "r²SCAN-D4": 42.3, "LC-ωPBE-D3(BJ)": 43.0}]}, {"quantity": "the path's highest free energy above the separate reactants at 25 °C, in kJ/mol", "methods_and_checks": ["Each cluster is a free molecule, whose name gives the bond that breaks after a dash, or as atoms 1 and 2 of its SMILES, and one step's rate isn't a film's etch rate. The functionals' values are def2-TZVPD single points by PySCF 2.15.1, in SMD water unless another continuum is named, on B3LYP-D4's structures, which a learned potential proposed, and with B3LYP-D4's vibrations. Any CCSD(T) is Psi4 1.11's DLPNO, with MP2's correction to the basis limit and ωB97M-V's solvation. The separate reactants are the cluster alone, and the etchant with its waters, each at 1 mol/L but for water, which is pure. Every method's barrier is along the path whose top is the lowest found by ωB97M-V, though it may start from a minimum beside that path, and every method's highest free energy is on that same path, which needn't be the lowest by the other methods. These calculations missed their check against measurements. ωB97M-V's barriers are 13 kJ/mol (17%) off on average for molecules in water, and order 49 of 53 clearly different pairs rightly, but its differences are about as far off as the measured ones are large. Against films' etch rates it's 27 kJ/mol (30%) off for Si, Ge and their compounds, and 44 (54%) too low for metals' oxides. It orders only 24 of 35 clear pairs of films rightly, and wrongly makes nitride faster than silica in dilute HF, and Ge slower than Si in H₂O₂.", "Water's own path also runs in such a bath, so a barrier above water's doesn't mean that this etchant slows the step."], "members": [{"member": "Si(OH)₃–OSi(OH)₃", "ωB97M-V": 90.8, "PBE0-D3(BJ)": 88.7, "r²SCAN-D4": 77.5, "LC-ωPBE-D3(BJ)": 89.9, "ωB97M-V in C-PCM": 92.1}, {"member": "Si(OH)₃–OB(OH)₂", "ωB97M-V": 71.7, "PBE0-D3(BJ)": 67.8, "r²SCAN-D4": 62.3, "LC-ωPBE-D3(BJ)": 70.7, "ωB97M-V in C-PCM": 72.6}, {"member": "Si(OH)₃–OB(OH)₃⁻", "ωB97M-V": 57.1, "PBE0-D3(BJ)": 51.0, "r²SCAN-D4": 40.9, "LC-ωPBE-D3(BJ)": 54.3, "ωB97M-V in C-PCM": 57.2}, {"member": "Si(OH)₃–OPO(OH)₂", "ωB97M-V": 32.9, "PBE0-D3(BJ)": 28.7, "r²SCAN-D4": 25.6, "LC-ωPBE-D3(BJ)": 34.1, "ωB97M-V in C-PCM": 39.1}, {"member": "Si(OH)₃–OAs(OH)₂", "ωB97M-V": 73.6, "PBE0-D3(BJ)": 68.4, "r²SCAN-D4": 62.3, "LC-ωPBE-D3(BJ)": 71.5, "ωB97M-V in C-PCM": 82.2}, {"member": "Si(OH)₃–OGe(OH)₃", "ωB97M-V": 74.9, "PBE0-D3(BJ)": 75.5, "r²SCAN-D4": 67.0, "LC-ωPBE-D3(BJ)": 76.3, "ωB97M-V in C-PCM": 85.0}, {"member": "Si(OH)₃–OSO₂OH", "ωB97M-V": 11.0, "PBE0-D3(BJ)": 5.1, "r²SCAN-D4": 3.5, "LC-ωPBE-D3(BJ)": 10.8}]}]}